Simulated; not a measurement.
{"property": "how strain changes a point defect's energies", "host": "3C-SiC", "formula": "SiC", "defect": "B on a site of Si paired with a vacancy of C", "symbol": "B_Si–v_C", "method": "Plane-wave PAW DFT, in a supercell of 256 sites with one k-point away from Γ, Gaussian smearing of 0.01 eV and no symmetry, at 0 K and without vibrations, dispersion or spin–orbit coupling. Each charge starts from its own lowest site, structure and spin, which a search of many sites, rebonded shapes and random moves had found in r²SCAN and HSE06, without strain and with an older build. HSE06 relaxed the atoms to 0.005 eV/Å without strain, and to 0.01 at each strain of the series. DD-r²SCAN and r²SCAN each moved the atoms again, without strain. Each method has its own lattice and elastic constants, and its cutoff's middle is 390 eV in HSE06, 450 eV in DD-r²SCAN and 450 eV in r²SCAN. DD-r²SCAN is a dielectric-dependent global hybrid on r²SCAN, whose 15.3% of exact exchange is the inverse of r²SCAN's optical permittivity. G₀W₀ gives only the slope of the host's gap, on r²SCAN's orbitals and lattice and among 6×6×6 k-points. Each relaxed cell was searched for lower electronic states. A strained one starts from the unstrained structure and magnetic order, so another form may come lower under strain. Dipoles come from the stress less the perfect supercell's, averaged over the defect's own symmetry. Charged formation energies have Kumagai and Oba's correction, with r²SCAN's static permittivity and its slope in the strain. Their dipoles take the band edge's own slope, in place of the program's estimated offset.", "known_error": "Against measurements, and as a share of their mean size, HSE06 missed the volumes of 12 dopants in Si, Ge, GaAs and diamond by 20% on average, the pressure shifts of 16 levels in Si, Ge, GaAs and InP by 19%, and the traceless dipoles of 6 defects in Si and diamond by 26%, with every clear sign right. Most of those levels' shifts are largely the band's own. No other host was checked, and so no oxide or nitride.", "definitions": "Strain and stress are positive in tension. The conventional cell's a lies along x and its b in the plane of x and y, and tensors are listed as xx, yy, zz, yz, xz and xy. The elastic dipole is minus the formation energy's slope in the strain, with the atoms' chemical potentials fixed. The relaxation volume is that energy's slope in the pressure, where 1 Å³ is 6.24 meV/GPa. It's the crystal's change of volume at a fixed number of sites. An atom's listed neighbours are only its nearest, and may leave out bonds that are over about a tenth longer. So these volumes and the series leave out the new site that a vacancy's atom may take elsewhere, which its formation volume and enthalpy would include. A charged defect's values depend on where its electrons go, and have the Fermi level tied to the valence band's top unless they name the conduction band. Where a strain splits either edge, dipoles and slopes take its mean, while the series takes the highest valence state and the lowest conduction one. Under biaxial strain the crystal is a film on the named plane with a free face, and under uniaxial stress a bar along the named direction with free sides, both by linear elasticity. Slopes are for the printed orientation under each equivalent plane or direction. The series takes at each sign the one that lowers the energy most, as if the defect could turn.", "notes": [], "host_crystal": {"space_group": "F-43m", "a_b_c_Å": {"HSE06": [4.349, 4.349, 4.349], "DD-r²SCAN": [4.344, 4.344, 4.344], "r²SCAN": [4.357, 4.357, 4.357]}, "volume_per_atom_Å3": {"HSE06": 10.28, "DD-r²SCAN": 10.25, "r²SCAN": 10.34}, "bulk_modulus_GPa": {"HSE06": 232, "DD-r²SCAN": 235, "r²SCAN": 226}, "elastic_constants_in_HSE06_GPa": {"C11": 416, "C12": 140, "C44": 259}, "band_gap_eV": {"HSE06": 2.22, "DD-r²SCAN": 2.6, "r²SCAN": 1.72}, "gap_under_pressure_meV_per_GPa": {"HSE06": -2.6, "DD-r²SCAN": -1.9, "r²SCAN": -2.8, "G₀W₀": -0.7}, "dipole_to_add_per_unit_charge_for_the_conduction_band_in_HSE06_eV": [-0.6, -0.6, -0.6, 0.0, 0.0, 0.0]}, "states": [{"charge": 1, "net_spin_μB": 0, "structure_in_HSE06": {"point_group_within_0.04_Å": "3m", "in_words": "One B has 3 C at 1.63 Å, and lies 0.45 Å from a site of Si, which in the perfect crystal has 4 neighbours at a mean 1.88 Å. A site of C, which in the perfect crystal has 4 neighbours at a mean 1.88 Å, is empty, with 3 Si at 1.92 Å and 1 B at 2.33 Å from its middle.", "nearest_atoms_Å": ["B 0.67 0.67 -0.67", "C -0.56 1.43 -1.43", "C 1.43 -0.56 -1.43", "C 1.43 1.43 0.56", "Si 0.40 -1.80 1.80", "Si -1.80 -1.80 -0.40", "Si -1.80 0.40 1.80"]}, "Bader_charges_and_volumes_in_HSE06": "B +1.86 e and 3.5 Å³; the perfect host's C -2.86 e and 16.3 Å³; the perfect host's Si +2.86 e and 4.3 Å³", "elastic_dipole_eV": {"HSE06": [-10.0, -10.0, -10.0, -5.8, -5.8, 5.8], "DD-r²SCAN": [-9.8, -9.8, -9.8, -5.9, -5.9, 5.9], "r²SCAN": [-9.3, -9.3, -9.3, -5.7, -5.7, 5.7]}, "relaxation_volume_Å3": {"HSE06": -6.9, "DD-r²SCAN": -6.7, "r²SCAN": -6.5}, "relaxation_volume_with_the_Fermi_level_at_the_conduction_band_Å3": {"HSE06": -7.3, "DD-r²SCAN": -7.0, "r²SCAN": -7.0}, "slopes_of_the_formation_energy": {"meV_per_%_of_biaxial_strain": {"(0 0 1), (0 1 0), (1 0 0)": {"HSE06": 133, "DD-r²SCAN": 132, "r²SCAN": 125}}, "meV_per_%_of_strain_under_uniaxial_stress": {"[1 1 0], [1 0 -1], [0 1 -1]": {"HSE06": 15, "DD-r²SCAN": 14, "r²SCAN": 13}, "[1 -1 0], [0 1 1], [1 0 1]": {"HSE06": 125, "DD-r²SCAN": 126, "r²SCAN": 120}}}}], "agreement_of_the_methods": "Each of the defect's volumes and slopes has 3 methods. Of the 5 that aren't close to zero, they agree on every sign, and their range is a median 5% of the largest size.", "series_in_HSE06": {"hydrostatic_pressure": {"volume_change_%": [-1.5, 0.0, 1.5], "pressure_GPa": [3.59, 0.0, -3.38], "band_gap_eV": [2.214, 2.224, 2.232], "charge_+1": {"change_in_formation_energy_meV": [-157, 0, 142], "the_same_at_the_conduction_band_meV": [-166, 0, 150], "mean_distance_from_B_to_its_3_nearest_C_Å": [1.624, 1.632, 1.64], "mean_distance_from_an_empty_site_of_C_to_its_neighbours_Å": [2.005, 2.026, 2.046]}}, "biaxial_strain_on_(0 0 1)_unless_another_is_named": {"strain_%": [-2.0, -1.0, 0.0, 1.0, 2.0], "stress_GPa": [-9.89, -4.78, 0.0, 4.47, 8.65], "volume_change_per_unit_strain": 1.33, "band_gap_eV": [2.02, 2.123, 2.224, 2.052, 1.89], "rise_of_the_valence_top_beyond_its_mean_slope_meV": [89, 42, 0, 77, 153], "what_spin–orbit_coupling_would_add_to_that_rise_meV": [-1, -1, 0, -5, -6], "charge_+1": {"change_in_formation_energy_meV": [-240, -106, 0, 195, 361], "the_same_at_the_conduction_band_meV": [-443, -206, 0, 23, 27], "mean_distance_from_B_to_its_3_nearest_C_Å": [1.618, 1.625, 1.632, 1.639, 1.646], "mean_distance_from_an_empty_site_of_C_to_its_neighbours_Å": [1.99, 2.008, 2.026, 2.044, 2.061]}}, "uniaxial_stress_along_[1 1 0]_unless_another_is_named": {"strain_%": [-1.0, 0.0, 1.0], "stress_GPa": [-5.02, 0.0, 4.76], "volume_change_per_unit_strain": 0.7, "band_gap_eV": [2.122, 2.224, 2.128], "rise_of_the_valence_top_beyond_its_mean_slope_meV": [70, 0, 40], "what_spin–orbit_coupling_would_add_to_that_rise_meV": [-6, 0, -4], "charge_+1": {"direction": ["[1 -1 0]", null, "[1 1 0]"], "change_in_formation_energy_meV": [-65, 0, 48], "the_same_at_the_conduction_band_meV": [-167, 0, -47], "mean_distance_from_B_to_its_3_nearest_C_Å": [1.626, 1.632, 1.634], "mean_distance_from_an_empty_site_of_C_to_its_neighbours_Å": [2.017, 2.026, 2.036]}}}, "run_times": ["HSE06 relaxation and search for lower states of the perfect supercell, in the DFT code (256 atoms): 32 s on one H200.", "HSE06 relaxation and search for lower states, in the DFT code (255 atoms): 24 s on one H200.", "HSE06 relaxations and searches for lower states under strain of the perfect supercell, in the DFT code, 3 runs (256 atoms): 43 to 71 s each on one H200.", "HSE06 relaxations and searches for lower states under strain of the perfect supercell, in the DFT code (256 atoms): 48 s on one H100.", "HSE06 relaxations and searches for lower states under strain, in the DFT code (255 atoms): 140 s on one H200.", "DD-r²SCAN relaxation and search for lower states of the perfect supercell, in the DFT code (256 atoms): 35 s on one H200.", "DD-r²SCAN relaxation and search for lower states, in the DFT code (255 atoms): 32 s on one H200.", "r²SCAN relaxation and search for lower states of the perfect supercell, in the DFT code (256 atoms): 128 s on 8 vCPUs (AMD EPYC).", "r²SCAN relaxation and search for lower states, in the DFT code (255 atoms): 222 s on 8 vCPUs (Intel Xeon)."]}